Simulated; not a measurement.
{"formula": "Sc4IrAg3", "space_group": "R-3m", "property": "plasma frequency and Fermi velocity", "method": {"name": "r²SCAN", "program": "The DFT code and BoltzTraP2 26.3.1", "known_error": "In our tests on 28 metals, its plasma frequencies missed the measured ones by 13% in the median and were mostly too high, most of all in the magnets Fe and FeSn, at 1.7 and 2.6 times the measured."}, "notes": ["BoltzTraP2 interpolated the bands from 1030 irreducible k-points. The sums over the Fermi surface are at 300 K, without spin–orbit coupling. The plasma frequency is Drude's, unscreened. All electrons are taken to have one mean free path λ, which isn't calculated. Correlations that make electrons heavier are left out."], "structure": {"cell": {"a": 4.751, "c": 23.294}, "sites": [["Sc", "6c", 0, 0, 0.1183], ["Sc", "6c", 0, 0, 0.3695], ["Ir", "3a", 0, 0, 0], ["Ag", "3b", 0, 0, 0.5], ["Ag", "6c", 0, 0, 0.2462]], "relaxed_in": "r²SCAN", "starting_structure": "a guess, made by putting other elements into another crystal's structure, and relaxing or resizing it with learned potentials"}, "values": {"plasma_frequency_eV": 4.16, "rms_fermi_velocity_1e5_m_per_s": 4.18, "resistivity_times_mean_free_path_1e-16_ohm_m2": 12.9, "lowest_plasma_frequency_eV": 3.82, "highest_plasma_frequency_eV": 4.32, "resistivity_times_mean_free_path_along_best_axis_1e-16_ohm_m2": 12.0, "resistivity_times_mean_free_path_along_worst_axis_1e-16_ohm_m2": 15.3}, "ground_state": {"method": "r²SCAN", "program": "dft", "energy_above_hull_meV_per_atom": 6, "magnetic_order": "none"}, "notes_on_the_results": {"notes": ["The plasma frequency is 4.32 eV in the ab plane and 3.82 along c, with a root mean square of 4.16. On their own k-mesh, these sums have 0.72 states per eV and atom at the Fermi level.", "The resistivity times λ is 12.0 × 10⁻¹⁶ Ω m² in the ab plane and 15.3 along c, with a harmonic mean of 12.9."]}, "run_times": {"this_property": ["r²SCAN single point with band energies, 2 runs (8 atoms, 256 k-points): 11 s (bands at 58 k-points) and 24 s (bands at 144 k-points) on 4 vCPUs (AMD EPYC).", "r²SCAN single point with band energies, 5 runs (8 atoms, 256 k-points): from 7 s (bands at 320 k-points) to 19 s (bands at 1,030 k-points) on 16 vCPUs (AMD EPYC), summing to 61 s.", "BoltzTraP2, band interpolation and Boltzmann transport, 4 runs (8 atoms, 5 bands): from 6 s (58 irreducible k-points) to 12 s (1,030 irreducible k-points) on 4 vCPUs (AMD EPYC), summing to 31 s.", "Together these used 21 vCPU-minutes."]}}